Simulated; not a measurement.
{"material": "I4₁/amd Mo₂N(001) on Pnnm OsAs₂(101)", "family": "metals on semiconductors and insulators", "design": {"substrate": "OsAs2", "film": "Mo2N", "fit": 1}, "method": "One abrupt interface between two stoichiometric slabs in vacuum, at 0 K, with the film strained to the substrate. Indices are on the axes of each space group's standard setting. Each crystal was relaxed beforehand in r²SCAN+rVV10 in VASP. The learned potential PET-MAD ranked its faces and endings, and with D3 chose the arrangement, and but for magnetic metals and some other magnets set the film's thinning and inner displacements and each slab's far face, which DFT holds as they are. r²SCAN+rVV10 in our DFT code (PAW, 480 eV, dipole correction) relaxed up to 6 Å on each side of the interface, and the same atoms of each slab alone, for up to three pairs of endings. The values are those of the pair with the highest work of separation less the cost of its two cuts, which is the potential's less what the bare slabs gain in DFT. Band edges are those of the unstrained bulk crystals in HSE06, plus any spin–orbit shift from r²SCAN in VASP, lined up by the atoms' potentials in each slab's middle, and followed to the interface along any field there.", "check_against_measurements": {"summary": "The barriers were compared with published measurements on 249 pairs, whatever face was measured and with a pair's two barriers related by its measured gap, and were 0.45 eV off for electrons and 0.53 for holes (root mean square), with the largest misses on wide gaps. Their differences between two substrates under one metal beat predicting none, though for electrons only narrowly without the gaps of over 5 eV, but those between two metals on one substrate didn't: they were 0.44 eV off against 0.38, though 70% of those measured at 0.2 eV or more had the right sign. The works were compared with those of 62 pairs, mostly from liquid drops on ceramics or glass and then raised by 28% (the median by which the solid metals' calculated surface energies exceed their liquids' measured surface tensions), and were 0.76 J/m² too high on average, most of all on nitrides, SiC and diamond, and their differences were worse than predicting none (1.04 against 0.54 J/m²). The dipole is unchecked. Where two metals' barriers were calculated to differ by 0.65 eV or more, the measured difference was typically a third of that, so a ranking of metals is the calculation's, and may not hold in real contacts. The 25 electron barriers that were calculated at 0.6 eV or less, with 1.5 eV or more for holes, were 0.5 eV too low on average. About a fifth of the library was added after this comparison: most of its magnets, ordered alloys and semimetals, every crystal of over 24 atoms, and those with Pr, Nd or a noble gas. Eleven electron barriers with those metals, seven of them Cr's, were then 0.77 eV off, or 0.43 without Cr on BN, which was 2.2 eV too low. Three more were stopped unfinished.", "properties": {"electron barrier": {"bar": "missed, with an error in a change of substrate of 0.63 eV, against a bar of 0.40 and 1.31 for predicting no change", "least_change_taken_as_resolved": "0.65 eV"}, "hole barrier": {"bar": "missed, with an error in a change of substrate of 0.80 eV, against a bar of 0.40 and 1.71 for predicting no change", "least_change_taken_as_resolved": "0.8 eV"}}, "failed": {"a barrier's change between two metals on one substrate": "an error of 0.44 eV, against a bar of 0.40 and 0.38 for predicting no change", "work of separation": "an error in a change of 1.04 J/m², against a bar of 0.45 and 0.54 for predicting no change"}}, "known_limit": "Against measurements of liquid metals on crystals with a gap, this method's works of separation did worse than predicting no change. They are those of ideal, clean faces, and can be many times the measured ones, above all on diamond, SiC and nitrides.", "warnings": ["Nothing tests how far the two crystals would react in time, or whether this interface could be grown. Other faces, endings or oxygen contents can give very different values."], "caution": "Some of these results are doubtful; see the notes after them.", "substrate": {"formula": "OsAs2", "space_group": "Pnnm", "lattice_lengths_A": [5.411, 6.197, 3.027], "face": "(101)", "cells_in_the_ending": 1, "outer_planes_before_relaxing": "As₂, Os₂ at 0.5 Å, As₂ at 0.9 Å, As₂ at 2.6 Å", "on_the_relaxed_bare_face": "each element's outermost atom lies at a depth of 0.0 Å for As and 0.5 Å for Os", "hse06_gap_eV": 1.25, "r2scan_rvv10_gap_without_spin_orbit_coupling_eV": 0.81, "spin_orbit_coupling_included": true, "bare_ionisation_energy_eV": 5.36, "bare_electron_affinity_eV": 4.1}, "film": {"formula": "Mo2N", "space_group": "I4_1/amd", "lattice_lengths_A": [4.255, 4.255, 7.913], "face": "(001)", "cells_in_the_ending": 1, "outer_planes_before_relaxing": "Mo₂N, Mo₂N at 2.1 Å", "on_the_relaxed_bare_face": "each element's outermost atom lies at a depth of 0.0 Å for N and 0.2 Å for Mo", "note": "The lattice lengths are the unstrained crystal's, and the bare levels the strained film's.", "bare_work_function_eV": 3.67}, "fit": "2 cells of Mo₂N(001) on 1 of OsAs₂(101), with [1-10] along [010], in 38.4 Å² and 90 atoms; the film is strained by +3.0% and +3.0% in the plane and −2.6% along its normal", "values": {"electron_barrier_eV": 0.74, "hole_barrier_eV": 0.52, "work_of_separation_J_per_m2": 2.96, "shortest_distance_across_A": 2.49, "interface_dipole_eV": -1.17}, "standard_errors": {}, "definitions": {"electron_barrier_eV": "The substrate's conduction edge less the Fermi level.", "hole_barrier_eV": "The Fermi level less the substrate's valence edge.", "work_of_separation_J_per_m2": "The energy to part the interface into two relaxed slabs, with the film still strained.", "shortest_distance_across_A": "The shortest distance between an atom of the substrate and one of the film.", "interface_dipole_eV": "How far joining raises the film's levels against the substrate's, from where a common vacuum level puts them."}, "search": ["the learned potential PET-MAD, with D3's dispersion, relaxed 32 placings, and has a work of separation of 3.05 J/m² for this one", "OsAs₂ ends, before relaxing and in one cell of its face, in As₂, Os₂ at 0.5 Å, As₂ at 0.9 Å, As₂ at 2.6 Å", "Mo₂N ends, before relaxing and in one cell of its face, in Mo₂N, Mo₂N at 2.1 Å"], "other_endings": [], "bonding": "shortest distance across 2.49 Å (Mo–As, the film's atom first); contacts within 1.17 times their covalent radii and 0.7 Å of both atoms' shortest: Mo–As 15.6 per nm² at 2.49–3.04 Å, Mo–Os 10.4 per nm² at 2.84–3.02 Å", "structure": {"cell_A": [[6.197, 0.0, 0.0], [0.0, 6.2, 0.0], [0.0, 0.0, 48.0]], "symbols": "As As Os Os As As As As Os Os As As As As Os Os As As As As Os Os As As As As Os Os As As As As Os Os As As As As Os Os As As As As Os Os As As As As Os Os As As Mo N Mo Mo N Mo Mo N Mo Mo N Mo Mo N Mo Mo N Mo Mo N Mo Mo N Mo Mo N Mo Mo N Mo Mo N Mo Mo N Mo", "substrate_atoms": 54, "positions_from_the_learned_potential_A": [[2.25, 4.87, 7.07], [0.85, 1.77, 7.08], [0.08, 5.75, 7.57], [3.01, 2.65, 7.57], [3.94, 0.38, 7.68], [5.35, 3.48, 7.68], [2.27, 3.38, 9.69], [0.82, 0.28, 9.69], [6.19, 4.18, 10.12], [3.11, 1.08, 10.12], [3.94, 5.02, 10.54], [5.36, 1.91, 10.54], [2.27, 1.86, 12.3], [0.83, 4.96, 12.3], [0.0, 2.67, 12.75], [3.1, 5.77, 12.75], [3.93, 3.47, 13.2], [5.37, 0.37, 13.2], [2.27, 0.38, 14.94], [0.83, 3.48, 14.94], [0.0, 1.19, 15.39], [3.1, 4.29, 15.39], [3.93, 2.0, 15.84], [5.37, 5.1, 15.84], [2.27, 5.11, 17.58], [0.83, 2.01, 17.58], [0.0, 5.91, 18.03], [3.1, 2.81, 18.03], [3.93, 0.52, 18.49], [5.37, 3.62, 18.49], [2.27, 3.63, 20.23], [0.83, 0.53, 20.23], [0.0, 4.43, 20.68], [3.1, 1.33, 20.68], [3.93, 5.24, 21.13], [5.37, 2.14, 21.13], [2.27, 2.15, 22.87], [0.83, 5.25, 22.87], [0.0, 2.96, 23.32], [3.1, 6.06, 23.32], [3.93, 3.76, 23.77], [5.37, 0.66, 23.77], [2.26, 0.64, 25.52], [0.83, 3.73, 25.52], [6.2, 1.45, 25.98], [3.09, 4.55, 25.96], [3.93, 2.27, 26.42], [5.36, 5.35, 26.42], [2.2, 5.26, 28.17], [0.88, 2.14, 28.26], [6.13, 6.1, 28.58], [3.12, 3.01, 28.6], [3.83, 0.73, 28.97], [5.47, 3.85, 29.22], [5.85, 0.97, 40.69], [1.04, 2.65, 40.93], [5.71, 4.17, 40.59], [4.2, 2.6, 38.97], [5.67, 1.05, 38.74], [4.12, 5.73, 38.81], [5.72, 4.13, 37.04], [4.13, 2.56, 36.89], [5.73, 1.06, 36.71], [1.06, 2.6, 35.16], [5.73, 4.16, 34.99], [1.12, 5.76, 34.85], [5.7, 1.06, 33.16], [1.06, 2.61, 33.09], [5.85, 4.27, 32.92], [4.17, 2.75, 31.21], [5.88, 1.3, 31.18], [4.47, 5.93, 31.15], [2.75, 4.07, 40.69], [4.14, 5.75, 40.93], [2.61, 1.07, 40.59], [1.1, 5.7, 38.97], [2.57, 4.15, 38.74], [1.02, 2.63, 38.81], [2.62, 1.03, 37.04], [1.03, 5.66, 36.89], [2.64, 4.16, 36.71], [4.15, 5.69, 35.18], [2.63, 1.06, 34.99], [4.2, 2.65, 34.85], [2.63, 4.14, 33.08], [4.14, 5.7, 33.16], [2.71, 1.17, 32.9], [1.07, 5.8, 31.23], [2.72, 4.44, 31.08], [1.21, 2.87, 31.07]], "relaxed_positions_A": [[2.25, 4.87, 7.07], [0.85, 1.77, 7.08], [0.08, 5.75, 7.57], [3.01, 2.65, 7.57], [3.94, 0.38, 7.68], [5.35, 3.48, 7.68], [2.27, 3.38, 9.69], [0.82, 0.28, 9.69], [6.19, 4.18, 10.12], [3.11, 1.08, 10.12], [3.94, 5.02, 10.54], [5.36, 1.91, 10.54], [2.27, 1.86, 12.3], [0.83, 4.96, 12.3], [0.0, 2.67, 12.75], [3.1, 5.77, 12.75], [3.93, 3.47, 13.2], [5.37, 0.37, 13.2], [2.27, 0.38, 14.94], [0.83, 3.48, 14.94], [0.0, 1.19, 15.39], [3.1, 4.29, 15.39], [3.93, 2.0, 15.84], [5.37, 5.1, 15.84], [2.27, 5.11, 17.58], [0.83, 2.01, 17.58], [0.0, 5.91, 18.03], [3.1, 2.81, 18.03], [3.93, 0.52, 18.49], [5.37, 3.62, 18.49], [2.27, 3.63, 20.23], [0.83, 0.53, 20.23], [0.0, 4.43, 20.68], [3.1, 1.33, 20.68], [3.93, 5.24, 21.13], [5.37, 2.14, 21.13], [2.27, 2.15, 22.87], [0.83, 5.25, 22.87], [0.0, 2.96, 23.32], [3.1, 6.06, 23.32], [3.93, 3.76, 23.77], [5.37, 0.66, 23.77], [2.27, 0.67, 25.51], [0.83, 3.78, 25.5], [6.19, 1.5, 25.97], [3.09, 4.59, 25.95], [3.92, 2.3, 26.38], [5.37, 5.38, 26.42], [2.21, 5.29, 28.2], [0.9, 2.15, 28.19], [6.13, 6.14, 28.58], [3.1, 3.05, 28.54], [3.84, 0.77, 28.94], [5.37, 3.92, 29.21], [5.88, 1.04, 40.66], [1.08, 2.73, 40.9], [5.74, 4.25, 40.55], [4.23, 2.67, 38.94], [5.7, 1.13, 38.71], [4.15, 5.8, 38.78], [5.75, 4.2, 37.0], [4.16, 2.64, 36.86], [5.77, 1.13, 36.68], [1.13, 2.69, 35.05], [5.74, 4.25, 34.93], [1.12, 5.8, 34.8], [5.72, 1.1, 33.11], [1.1, 2.69, 32.93], [5.92, 4.27, 32.85], [4.11, 2.8, 31.18], [5.87, 1.28, 31.15], [4.48, 5.9, 31.1], [2.78, 4.14, 40.66], [4.18, 5.83, 40.9], [2.64, 1.15, 40.55], [1.13, 5.77, 38.94], [2.61, 4.23, 38.71], [1.05, 2.7, 38.78], [2.66, 1.1, 37.0], [1.06, 5.74, 36.86], [2.67, 4.23, 36.68], [4.16, 5.74, 35.15], [2.64, 1.15, 34.94], [4.2, 2.75, 34.79], [2.67, 4.29, 33.17], [4.18, 5.81, 33.13], [2.65, 1.17, 32.85], [1.16, 5.79, 31.21], [2.71, 4.38, 31.17], [1.2, 2.71, 30.8]], "largest_force_eV_per_A": 0.075}, "notes_on_the_results": {"warnings": ["The slab of OsAs₂ carries a field, by which its levels are put 0.18 eV lower at the interface than in its middle. The values are less sure for that.", "Alone, the slab of OsAs₂ has states deep in its gap, as a face that isn't fully reconstructed does. Its bare levels, the dipole and the work may therefore be far from a real surface's, and so may the line-up where the crystals hardly bond."]}, "run_times": ["structure search with the learned potential PET-MAD and D3 (90 atoms): 177 s on 16 vCPUs (AMD EPYC).", "r²SCAN+rVV10 potentials and edges of a bulk crystal in our DFT code (6 atoms): 11 s on 16 vCPUs (Intel Xeon).", "HSE06 band edges of a bulk crystal in our DFT code (6 atoms): 9 s on 16 vCPUs (AMD EPYC).", "r²SCAN+rVV10 relaxation of a slab in our DFT code, 3 runs (36 to 90 atoms): 133 to 905 s each on 16 vCPUs (AMD EPYC).", "r²SCAN+rVV10 single point of a slab in our DFT code, 3 runs (36 to 90 atoms): 51 to 255 s each on 16 vCPUs (AMD EPYC, Intel Xeon)."]}